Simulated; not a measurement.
{"subject": "Diffusion of Zr along the coincidence interface of Rh(111) with Ti-terminated TiN(111)", "series": ["Solutes and the host's own atoms diffusing along the coincidence interface of Rh(111) with Ti-terminated TiN(111), in which the moving element changes", "Diffusion of Zr along interfaces of Rh (fcc), in which the liner or cap changes"], "method": "Plane-wave PAW r²SCAN, at a cutoff of 510 eV, with no spin–orbit coupling, zero-point energy, tunnelling or entropy. The periodic cell has 187 sites and one defect, 10.7 Å from its images. Its size is fixed, as are the atoms at its second interface, 13.2 Å away through the Rh and 9.4 Å on the other side. The perfect crystal's cell has 108 sites, and meshes that are about as dense. A learned potential proposed the defect's forms and the hops between them, some of several atoms at once, from 4.5 Å into the Rh, where heights are negative, to 1.0 Å beyond the interface. The guest wasn't tried on the sites of the TiN or inside that, where it may lie lower. An optimiser of ours then relaxed on r²SCAN's forces the forms that might be lowest, and the forms and saddles of the lowest routes, aiming at 0.03 eV/Å, on 4 k-points and with a Gaussian smearing of 0.25 eV. Those runs had no spin. It passed by those of the host's hops that the potential, corrected by the case's DFT results, put about 0.3 eV or more under their route's top. Hops in which atoms pass from site to site in a ring round the cell were left out. Each relaxed hop was traced from end to end, in steps that move no atom by more than about 1 Å, so a short one may have no points but its ends and its top. No frequencies were calculated. Each energy is a single point on 25 k-points, with a search for lower electronic states, extrapolated from a smearing of 0.15 eV. There the program solves a few k-points and interpolates to the rest, and the search's trials take a coarser mesh. The other methods are such single points on r²SCAN's deciding structures, on 25 k-points, scaled to their own volume of Rh: PBEsol (480 eV, lengths × 0.9943) and RPBE (480 eV, lengths × 1.0142). Lengths, charges and moments are r²SCAN's. A route is a chain of hops that carries Zr on without end, at least partly along the named direction, and its migration barrier is its highest point over that defect's lowest form. A guest and its vacancy or extra atom travel together, within about half the cell's width, so routes on which they part are left out. Each activation energy counts from the lowest state in its own cell, so where the interface binds the mover it can have a higher one than the crystal and still carry more. An activation energy adds the cost of forming that defect from the lowest state of Zr in the same cell, with the host's atoms taken from or given to the perfect crystal.", "known_errors": "In random cases without a gap, a second search, twice as hard and on another potential, changed the easiest direction's value by 0.03 eV on average (2% of the mean value), and by over 0.1 eV in 4 of 32, and the other direction's by 0.02 eV on average (1% of the mean value), and by over 0.1 eV in 3 of 32. In tests, mostly of metals' grain boundaries, a new search in a cell of about twice the area changed the easiest direction's value by 0.15 eV on average (8% of the mean value), and by over 0.1 eV in 7 of 12, and the other direction's by 0.13 eV on average (6% of the mean value), and by over 0.1 eV in 3 of 11. One ordered boundary or interface at 0 K isn't a real one, which is more disordered and has many routes.", "lab_check": "This sort missed its lab check, of activation energies along wires' interfaces. Differences between liners or caps were off by 0.39 eV, or 128% of their measured size. Real liners and caps are often amorphous, and ours are crystals.", "clean_interface": {"method": "r²SCAN", "surface_cells_of_wire_and_partner": [16, 13], "angle_between_their_shortest_lattice_vectors_deg": 13.9, "wire_strain_percent": 0, "partner_principal_strains_percent": [-0.4, -0.4], "wire_thickness_A": 13.2, "partner_thickness_A": 9.4, "wire_atoms_in_a_full_layer": 16, "wire_atoms_added_at_the_interface": 0, "wires_outer_layers": [{"atoms": 16, "spacing_from_the_partners_first_layer_A": 2.15}], "pairs_across_the_interface": {"Rh-N": {"shortest_A": 3.32}, "Rh-Ti": {"shortest_A": 2.34, "within_3.62_A": {"pairs_per_nm2": 54.0, "mean_A": 2.91}}}, "work_of_separation_J_m2": 5.56, "work_of_parting_one_layer_within_the_wire_J_m2": 3.4, "found_by": "learned potentials' searches over translations and the number of the wire's atoms, with the lowest forms relaxed in r²SCAN. The orientation and termination were chosen, and the interface was kept sharp."}, "doubts": ["Some of these results are doubtful; see the notes after them."], "in_the_perfect_crystal": [{"defect": "Zr on a site", "searched": {"PET-MAD": {"starts": 5, "forms": 1}, "r²SCAN": {"forms": 1}}, "forms": [{"form": "A", "Zr": {"neighbours_A": {"Rh": [2.72, 2.72, 2.72, 2.72, 2.72, 2.72, 2.72, 2.72, 2.72, 2.72, 2.72, 2.72]}, "next_atom_beyond_those_A": 3.79, "Voronoi_volume_A3": 14.2, "from_the_nearest_Rh_site_A": 0.0, "Bader_charge_e": 1.73}, "over_the_lowest_form_eV": {"r²SCAN": 0.0}}], "lowest_form_over_the_lowest_state_of_Zr_here_eV": {"r²SCAN": 0.0, "PBEsol": 0.0, "RPBE": 0.0}}, {"defect": "Zr in place of Rh, with one Rh vacancy", "searched": {"PET-MAD": {"starts": 20, "forms": 4, "paths": 9}, "r²SCAN": {"forms": 3, "paths": 2, "further_tops_looked_at": 1}}, "forms": [{"form": "A", "Zr": {"neighbours_A": {"Rh": [2.7, 2.7, 2.7, 2.7, 2.72, 2.72, 2.74, 2.74, 2.74, 2.74, 2.75, 2.78]}, "next_atom_beyond_those_A": 3.75, "Voronoi_volume_A3": 14.4, "from_the_nearest_Rh_site_A": 0.06, "Bader_charge_e": 1.74}, "emptiest_Rh_site_before_it_was_emptied": {"neighbours_A": {"Rh": [2.69, 2.69, 2.69, 2.69, 2.69, 2.69, 2.69, 2.69, 2.69, 2.69, 2.69, 2.69]}, "next_atom_beyond_those_A": 3.8, "Voronoi_volume_A3": 13.7}, "nearest_atom_to_that_site_now_A": 2.57, "Zr_to_that_A": 5.32, "over_the_lowest_form_eV": {"r²SCAN": 0.0}}, {"form": "B", "Zr": {"neighbours_A": {"Rh": [2.65, 2.65, 2.65, 2.65, 2.72, 2.72, 2.79, 2.79, 2.8, 2.8, 2.86]}, "next_atom_beyond_those_A": 3.62, "Voronoi_volume_A3": 15.7, "from_the_nearest_Rh_site_A": 0.19, "Bader_charge_e": 1.74}, "emptiest_Rh_site_before_it_was_emptied": {"neighbours_A": {"Rh": [2.69, 2.69, 2.69, 2.69, 2.69, 2.69, 2.69, 2.69, 2.69, 2.69, 2.69, 2.69]}, "next_atom_beyond_those_A": 3.8, "Voronoi_volume_A3": 13.7}, "nearest_atom_to_that_site_now_A": 2.5, "Zr_to_that_A": 2.5, "over_the_lowest_form_eV": {"r²SCAN": 0.0}}, {"form": "C", "Zr": {"neighbours_A": {"Rh": [2.71, 2.72, 2.72, 2.72, 2.72, 2.72, 2.72, 2.72, 2.72, 2.72, 2.74, 2.74]}, "next_atom_beyond_those_A": 3.78, "Voronoi_volume_A3": 14.3, "from_the_nearest_Rh_site_A": 0.01, "Bader_charge_e": 1.73}, "emptiest_Rh_site_before_it_was_emptied": {"neighbours_A": {"Rh": [2.69, 2.69, 2.69, 2.69, 2.69, 2.69, 2.69, 2.69, 2.69, 2.69, 2.69, 2.69]}, "next_atom_beyond_those_A": 3.8, "Voronoi_volume_A3": 13.7}, "nearest_atom_to_that_site_now_A": 2.63, "Zr_to_that_A": 4.65, "over_the_lowest_form_eV": {"r²SCAN": 0.2}}], "lowest_form_over_the_lowest_state_of_Zr_here_eV": {"r²SCAN": 1.65, "PBEsol": 1.87, "RPBE": 1.56}, "main_hops": [{"hop": 1, "between_forms": ["B", "B"], "atoms_that_move_A": [["Zr", 2.32]], "Zr_at_the_top": {"neighbours_A": {"Rh": [2.49, 2.49, 2.49, 2.49]}, "next_atom_beyond_those_A": 2.96, "Voronoi_volume_A3": 17.7, "Bader_charge_e": 1.75}, "top_over_its_two_ends_eV": {"r²SCAN": [0.96, 0.96]}, "top_over_the_lowest_form_eV": {"r²SCAN": 0.97}}, {"hop": 2, "between_forms": ["B", "C"], "atoms_that_move_A": [["Rh", 2.59]], "Rh_at_the_top": {"neighbours_A": {"Rh": [2.46, 2.46, 2.47, 2.48]}, "next_atom_beyond_those_A": 2.86, "Voronoi_volume_A3": 17.2, "Bader_charge_e": 0.02}, "top_over_its_two_ends_eV": {"r²SCAN": [1.81, 1.61]}, "top_over_the_lowest_form_eV": {"r²SCAN": 1.81}}], "lowest_route_in_any_direction": {"hops_in_a_repeat": 7, "repeat_A": 2.69, "highest_hop": 2, "migration_barrier_eV": {"r²SCAN": 1.81, "PBEsol": 1.94, "RPBE": 1.67}}}, {"defect": "Zr as an interstitial, or on a site beside an interstitial Rh atom", "not_calculated": "The learned potential put this defect's forms, and any routes that it found, over 1 eV above another's."}], "at_the_interface": [{"defect": "Zr on a site", "searched": {"PET-MAD": {"starts": 28, "forms": 12}, "r²SCAN": {"forms": 5}}, "forms": [{"form": "A", "Zr": {"height_A": -3.24, "neighbours_A": {"Rh": [2.7, 2.7, 2.71, 2.72, 2.73, 2.73, 2.75, 2.76, 2.77, 2.78, 2.79, 2.8]}, "next_atom_beyond_those_A": 3.68, "Voronoi_volume_A3": 14.6, "from_the_nearest_Rh_site_A": 0.08, "Bader_charge_e": 1.72}, "over_the_lowest_form_eV": {"r²SCAN": 0.0}}, {"form": "B", "Zr": {"height_A": -3.25, "neighbours_A": {"Rh": [2.69, 2.71, 2.71, 2.72, 2.75, 2.75, 2.76, 2.76, 2.76, 2.77, 2.78, 2.81]}, "next_atom_beyond_those_A": 3.74, "Voronoi_volume_A3": 14.7, "from_the_nearest_Rh_site_A": 0.06, "Bader_charge_e": 1.72}, "over_the_lowest_form_eV": {"r²SCAN": 0.03}}], "lowest_form_over_the_lowest_state_of_Zr_here_eV": {"r²SCAN": 0.0, "PBEsol": 0.0, "RPBE": 0.0}}, {"defect": "Zr in place of Rh, with one Rh vacancy", "searched": {"PET-MAD": {"starts": 292, "forms": 270, "paths": 549}, "r²SCAN": {"forms": 29, "paths": 18, "further_tops_looked_at": 20}}, "forms": [{"form": "A", "Zr": {"height_A": -3.08, "neighbours_A": {"Rh": [2.65, 2.66, 2.67, 2.74, 2.74, 2.74, 2.77, 2.82, 2.85, 2.86, 2.91]}, "next_atom_beyond_those_A": 3.55, "Voronoi_volume_A3": 16.2, "from_the_nearest_Rh_site_A": 0.32, "Bader_charge_e": 1.73}, "emptiest_Rh_site_before_it_was_emptied": {"height_A": -1.18, "neighbours_A": {"Ti": [2.34], "Rh": [2.65, 2.65, 2.65, 2.66, 2.68, 2.69, 2.7, 2.71, 2.73]}, "next_atom_beyond_those_A": 3.4, "Voronoi_volume_A3": 14.0}, "nearest_atom_to_that_site_now_A": 2.13, "Zr_to_that_A": 2.33, "over_the_lowest_form_eV": {"r²SCAN": 0.0}}, {"form": "B", "Zr": {"height_A": -3.12, "neighbours_A": {"Rh": [2.64, 2.65, 2.65, 2.72, 2.73, 2.75, 2.78, 2.81, 2.83, 2.84, 2.88]}, "next_atom_beyond_those_A": 3.47, "Voronoi_volume_A3": 15.9, "from_the_nearest_Rh_site_A": 0.22, "Bader_charge_e": 1.73}, "emptiest_Rh_site_before_it_was_emptied": {"height_A": -1.18, "neighbours_A": {"Ti": [2.34], "Rh": [2.65, 2.65, 2.65, 2.66, 2.68, 2.69, 2.7, 2.71, 2.73]}, "next_atom_beyond_those_A": 3.4, "Voronoi_volume_A3": 14.0}, "nearest_atom_to_that_site_now_A": 2.14, "Zr_to_that_A": 2.51, "over_the_lowest_form_eV": {"r²SCAN": 0.04}}, {"form": "C", "Zr": {"height_A": -3.28, "neighbours_A": {"Rh": [2.71, 2.72, 2.72, 2.73, 2.73, 2.74, 2.74, 2.75, 2.75, 2.76, 2.77, 2.8]}, "next_atom_beyond_those_A": 3.68, "Voronoi_volume_A3": 14.6, "from_the_nearest_Rh_site_A": 0.08, "Bader_charge_e": 1.73}, "emptiest_Rh_site_before_it_was_emptied": {"height_A": -3.35, "neighbours_A": {"Rh": [2.65, 2.65, 2.66, 2.68, 2.68, 2.68, 2.69, 2.7, 2.71, 2.71, 2.76, 2.79]}, "next_atom_beyond_those_A": 3.76, "Voronoi_volume_A3": 13.9}, "nearest_atom_to_that_site_now_A": 2.47, "Zr_to_that_A": 5.36, "over_the_lowest_form_eV": {"r²SCAN": 0.08}}, {"form": "D", "Zr": {"height_A": -3.29, "neighbours_A": {"Rh": [2.67, 2.68, 2.69, 2.69, 2.74, 2.77, 2.77, 2.78, 2.78, 2.85, 2.86]}, "next_atom_beyond_those_A": 3.43, "Voronoi_volume_A3": 16.0, "from_the_nearest_Rh_site_A": 0.22, "Bader_charge_e": 1.72}, "emptiest_Rh_site_before_it_was_emptied": {"height_A": -3.35, "neighbours_A": {"Rh": [2.65, 2.65, 2.66, 2.68, 2.68, 2.68, 2.69, 2.7, 2.71, 2.71, 2.76, 2.79]}, "next_atom_beyond_those_A": 3.76, "Voronoi_volume_A3": 13.9}, "nearest_atom_to_that_site_now_A": 2.47, "Zr_to_that_A": 2.5, "over_the_lowest_form_eV": {"r²SCAN": 0.25}}, {"form": "E", "Zr": {"height_A": -3.31, "neighbours_A": {"Rh": [2.65, 2.67, 2.68, 2.69, 2.71, 2.75, 2.78, 2.78, 2.8, 2.85, 2.85]}, "next_atom_beyond_those_A": 3.54, "Voronoi_volume_A3": 15.9, "from_the_nearest_Rh_site_A": 0.17, "Bader_charge_e": 1.72}, "emptiest_Rh_site_before_it_was_emptied": {"height_A": -3.34, "neighbours_A": {"Rh": [2.66, 2.67, 2.67, 2.68, 2.69, 2.69, 2.69, 2.7, 2.71, 2.72, 2.73, 2.74]}, "next_atom_beyond_those_A": 3.73, "Voronoi_volume_A3": 13.9}, "nearest_atom_to_that_site_now_A": 2.43, "Zr_to_that_A": 2.56, "over_the_lowest_form_eV": {"r²SCAN": 0.34}}, {"form": "F", "Zr": {"height_A": -3.29, "neighbours_A": {"Rh": [2.65, 2.68, 2.69, 2.71, 2.71, 2.72, 2.79, 2.8, 2.81, 2.85, 2.86]}, "next_atom_beyond_those_A": 3.63, "Voronoi_volume_A3": 16.2, "from_the_nearest_Rh_site_A": 0.15, "Bader_charge_e": 1.72}, "emptiest_Rh_site_before_it_was_emptied": {"height_A": -3.31, "neighbours_A": {"Rh": [2.66, 2.67, 2.67, 2.68, 2.69, 2.69, 2.69, 2.7, 2.72, 2.73, 2.77, 2.79]}, "next_atom_beyond_those_A": 3.75, "Voronoi_volume_A3": 14.0}, "nearest_atom_to_that_site_now_A": 2.53, "Zr_to_that_A": 2.53, "over_the_lowest_form_eV": {"r²SCAN": 0.36}}], "lowest_form_over_the_lowest_state_of_Zr_here_eV": {"r²SCAN": 1.24, "PBEsol": 1.31, "RPBE": 1.2}, "main_hops": [{"hop": 1, "between_forms": ["D", "E"], "atoms_that_move_A": [["Zr", 2.35]], "Zr_at_the_top": {"height_A": -3.36, "neighbours_A": {"Rh": [2.48, 2.48, 2.55, 2.58, 2.85, 2.89, 2.91, 2.94]}, "next_atom_beyond_those_A": 3.49, "Voronoi_volume_A3": 17.7, "Bader_charge_e": 1.73}, "top_over_its_two_ends_eV": {"r²SCAN": [0.92, 0.83]}, "top_over_the_lowest_form_eV": {"r²SCAN": 1.17}}, {"hop": 2, "between_forms": ["one that isn't listed", "one that isn't listed"], "atoms_that_move_A": [["Rh", 2.6]], "Rh_at_the_top": {"height_A": -3.32, "neighbours_A": {"Rh": [2.46, 2.48, 2.49, 2.56]}, "next_atom_beyond_those_A": 2.86, "Voronoi_volume_A3": 17.6, "Bader_charge_e": -0.01}, "top_over_the_lowest_form_eV": {"r²SCAN": 1.79}}, {"hop": 3, "between_forms": ["one that isn't listed", "one that isn't listed"], "atoms_that_move_A": [["Rh", 2.68]], "Rh_at_the_top": {"height_A": -3.35, "neighbours_A": {"Rh": [2.44, 2.46, 2.52, 2.56, 2.7, 2.8, 2.87, 2.91]}, "next_atom_beyond_those_A": 3.42, "Voronoi_volume_A3": 17.0, "Bader_charge_e": -0.01}, "top_over_the_lowest_form_eV": {"r²SCAN": 1.84}}, {"hop": 4, "between_forms": ["F", "C"], "atoms_that_move_A": [["Rh", 2.53]], "Rh_at_the_top": {"height_A": -3.32, "neighbours_A": {"Rh": [2.46, 2.47, 2.5, 2.55]}, "next_atom_beyond_those_A": 2.85, "Voronoi_volume_A3": 17.6, "Bader_charge_e": 0.01}, "top_over_its_two_ends_eV": {"r²SCAN": [1.49, 1.76]}, "top_over_the_lowest_form_eV": {"r²SCAN": 1.85}}, {"hop": 5, "between_forms": ["one that isn't listed", "one that isn't listed"], "atoms_that_move_A": [["Rh", 2.68]], "Rh_at_the_top": {"height_A": -0.87, "neighbours_A": {"Ti": [2.41, 2.49], "Rh": [2.47, 2.54, 2.65]}, "next_atom_beyond_those_A": 3.07, "Voronoi_volume_A3": 17.1, "Bader_charge_e": -0.72}, "top_over_the_lowest_form_eV": {"r²SCAN": 1.86}}], "lowest_route_along_[-101]": {"hops_in_a_repeat": 34, "repeat_A": {"[-101]": 5.37, "[1-21]": 9.31}, "highest_hop": 5, "migration_barrier_eV": {"r²SCAN": 1.86, "PBEsol": 2.11, "RPBE": 1.7}}, "lowest_route_along_[1-21]": {"hops_in_a_repeat": 34, "repeat_A": {"[-101]": 5.37, "[1-21]": 9.31}, "highest_hop": 5, "migration_barrier_eV": {"r²SCAN": 1.86, "PBEsol": 2.11, "RPBE": 1.7}}}, {"defect": "Zr as an interstitial, or on a site beside an interstitial Rh atom", "not_calculated": "The learned potential put this defect's forms, and any routes that it found, over 1 eV above another's."}], "result": {"in the perfect crystal": {"carried_in_r²SCAN_by": "Zr in place of Rh, with one Rh vacancy", "activation_energy_eV": {"r²SCAN": 3.46, "PBEsol": 3.8, "RPBE": 3.23}}, "along [-101]": {"carried_in_r²SCAN_by": "Zr in place of Rh, with one Rh vacancy", "activation_energy_eV": {"r²SCAN": 3.1, "PBEsol": 3.42, "RPBE": 2.9}}, "along [1-21]": {"carried_in_r²SCAN_by": "Zr in place of Rh, with one Rh vacancy", "activation_energy_eV": {"r²SCAN": 3.1, "PBEsol": 3.42, "RPBE": 2.9}}, "segregation_energy_eV_negative_if_bound": {"r²SCAN": 0.05, "PBEsol": -0.02, "RPBE": 0.0}, "easiest_top_over_the_lowest_state_in_the_perfect_crystal_eV": {"r²SCAN": 3.15, "PBEsol": 3.4, "RPBE": 2.9}, "easiest_direction_less_the_perfect_crystal_eV": {"r²SCAN": -0.36, "PBEsol": -0.38, "RPBE": -0.33}, "agreement": "The methods agree on the sign. In r²SCAN, PBEsol and RPBE the activation energy is lower along the interface. They span 0.05 eV, or 13% of the largest.", "with_the_segregation_energy_counted": {"about": "That difference plus the segregation energy is the change in the activation energy of the flux of Zr, while it's dilute and in equilibrium with the perfect crystal. A strongly bound one soon fills its sites, and then gains less.", "easiest_direction_less_the_perfect_crystal_eV": {"r²SCAN": -0.31, "PBEsol": -0.41, "RPBE": -0.33}, "agreement": "The methods agree on the sign. In r²SCAN, PBEsol and RPBE that flux has a lower activation energy along the interface. They span 0.10 eV, or 24% of the largest."}, "log10_rates": {"about": "The common logarithm of (kT/h) exp(−E/kT), per second, with that activation energy as E. The prefactor is assumed, and entropies and correlation are left out, so it may be off by a few powers of ten.", "at_100_C": {"easiest direction": {"r²SCAN": -29.0, "PBEsol": -33.3, "RPBE": -26.3, "spread": 7.0}, "perfect crystal": {"r²SCAN": -33.8, "PBEsol": -38.4, "RPBE": -30.7, "spread": 7.7}}, "at_400_C": {"easiest direction": {"r²SCAN": -10.1, "PBEsol": -12.5, "RPBE": -8.6, "spread": 3.9}, "perfect crystal": {"r²SCAN": -12.8, "PBEsol": -15.3, "RPBE": -11.0, "spread": 4.3}}}}, "structures": {"of": "Zr in place of Rh, with one Rh vacancy, at the interface, relaxed in r²SCAN", "cell_A": [[10.7495, 0.0, 0.0], [-5.3747, 9.3093, 0.0], [5.3747, -3.1031, 22.6404]], "interface_at_z_A": 11.32, "symbols": "N N N N N N N N N N N N N Ti Ti Ti Ti Ti Ti Ti Ti Ti Ti Ti Ti Ti Rh Rh Rh Rh Rh Rh Rh Rh Rh Rh Rh Rh Rh Rh Rh Rh Ti Ti Ti Ti Ti Ti Ti Ti Ti Ti Ti Ti Ti N N N N N N N N N N N N N Ti Ti Ti Ti Ti Ti Ti Ti Ti Ti Ti Ti Ti N N N N N N N N N N N N N Ti Ti Ti Ti Ti Ti Ti Ti Ti Ti Ti Ti Ti Rh Rh Rh Rh Rh Rh Rh Rh Rh Rh Rh Rh Rh Rh Rh Rh Rh Rh Rh Rh Rh Rh Rh Rh Rh Rh Rh Rh Rh Rh Rh Rh Rh Rh Rh Rh Rh Rh Rh Rh Rh Rh Rh Rh Rh Rh Rh Rh Rh Rh Rh Rh Rh Rh Rh Rh Rh Rh Rh Rh Rh Rh Rh Rh Rh Rh Rh Rh Rh Rh Rh Rh Rh Rh Rh Rh Rh Rh Zr", "lowest_form_A": [[9.93, 3.37, 18.46], [12.0, 1.18, 18.49], [2.04, 4.05, 18.47], [14.06, -0.97, 18.46], [4.16, 1.89, 18.52], [4.92, 4.77, 18.52], [-0.01, 6.21, 18.44], [6.21, -0.24, 18.47], [7.03, 2.67, 18.52], [7.85, 5.52, 18.47], [8.24, -2.38, 18.46], [9.1, 0.5, 18.49], [11.13, -1.67, 18.49], [8.7, 2.19, 19.66], [10.74, 0.0, 19.64], [11.54, 2.84, 19.67], [12.8, -2.11, 19.67], [2.91, 0.68, 19.66], [3.64, 3.53, 19.66], [9.51, 5.06, 19.66], [4.99, -1.45, 19.66], [5.87, 1.4, 19.66], [6.59, 4.39, 19.66], [1.61, 5.72, 19.66], [7.88, -0.72, 19.67], [4.5, 6.45, 19.66], [-0.01, 6.21, 21.76], [3.95, -0.75, 21.79], [2.63, 1.65, 21.8], [1.39, 3.95, 21.79], [2.73, 6.26, 21.79], [6.63, -0.76, 21.79], [5.28, 1.58, 21.92], [4.09, 3.95, 21.92], [5.47, 6.21, 21.8], [9.43, -0.79, 21.76], [8.0, 1.46, 21.8], [6.73, 3.8, 21.92], [8.09, 6.13, 21.79], [12.08, -0.73, 21.76], [10.71, 1.54, 21.76], [9.42, 3.81, 21.79], [7.4, 7.12, 12.4], [9.48, 4.91, 12.4], [4.86, -1.43, 12.39], [0.87, 2.84, 12.44], [1.68, 5.75, 12.2], [7.79, -0.7, 12.38], [2.85, 0.71, 12.4], [3.75, 3.61, 12.43], [4.54, 6.47, 12.37], [10.73, -0.01, 12.42], [5.74, 1.45, 12.41], [6.59, 4.26, 12.41], [8.66, 2.1, 12.39], [-1.69, 6.63, 13.54], [0.42, 4.53, 13.51], [1.2, 7.38, 13.5], [2.5, 2.38, 13.61], [3.27, 5.27, 13.54], [9.46, -1.18, 13.55], [4.52, 0.23, 13.58], [5.36, 3.1, 13.63], [6.16, 5.94, 13.59], [12.38, -0.5, 13.57], [7.41, 0.96, 13.6], [8.24, 3.78, 13.6], [10.33, 1.66, 13.58], [7.83, 5.48, 14.78], [9.91, 3.33, 14.78], [-0.01, 6.19, 14.72], [11.99, 1.17, 14.8], [2.05, 4.07, 14.76], [2.86, 6.92, 14.73], [3.28, -0.97, 14.78], [4.12, 1.9, 14.79], [4.93, 4.77, 14.79], [11.13, -1.68, 14.79], [6.18, -0.25, 14.76], [7.01, 2.62, 14.79], [9.08, 0.48, 14.79], [9.5, 5.01, 16.01], [11.58, 2.86, 16.02], [1.64, 5.73, 16.0], [2.89, 0.7, 16.04], [3.7, 3.58, 16.04], [4.51, 6.45, 16.02], [4.95, -1.44, 16.01], [5.78, 1.42, 16.05], [6.59, 4.3, 16.04], [12.79, -2.16, 16.02], [7.84, -0.72, 16.02], [8.68, 2.15, 16.04], [10.73, -0.0, 16.03], [8.26, 3.83, 17.29], [10.34, 1.68, 17.27], [0.41, 4.54, 17.27], [12.39, -0.49, 17.27], [2.47, 2.38, 17.28], [3.29, 5.25, 17.28], [9.09, 6.68, 17.27], [4.55, 0.23, 17.29], [5.36, 3.1, 17.32], [6.18, 5.97, 17.28], [6.6, -1.9, 17.26], [7.44, 0.97, 17.28], [9.49, -1.19, 17.26], [-4.02, 8.59, 1.42], [-0.02, 1.56, 1.42], [-1.38, 3.89, 1.45], [-2.68, 6.27, 1.44], [-1.32, 8.59, 1.45], [2.68, 1.58, 1.41], [1.31, 3.88, 1.45], [0.01, 6.23, 1.48], [1.39, 8.53, 1.44], [5.4, 1.57, 1.41], [4.03, 3.88, 1.41], [2.72, 6.2, 1.44], [4.06, 8.54, 1.43], [8.08, 1.55, 1.41], [6.72, 3.91, 1.41], [5.39, 6.24, 1.41], [-2.66, 7.81, 3.63], [1.36, 0.81, 3.6], [0.01, 3.13, 3.63], [-1.35, 5.47, 3.61], [0.03, 7.8, 3.63], [4.05, 0.82, 3.62], [2.7, 3.14, 3.62], [1.36, 5.45, 3.63], [2.72, 7.78, 3.62], [6.74, 0.81, 3.62], [5.39, 3.13, 3.61], [4.07, 5.46, 3.59], [5.4, 7.79, 3.63], [9.42, 0.8, 3.62], [8.07, 3.13, 3.62], [6.74, 5.46, 3.62], [-1.32, 7.03, 5.79], [2.71, 0.05, 5.81], [1.37, 2.38, 5.84], [0.02, 4.69, 5.81], [1.38, 7.02, 5.79], [5.41, 0.05, 5.81], [4.05, 2.37, 5.82], [2.71, 4.68, 5.81], [4.07, 7.02, 5.8], [8.11, 0.05, 5.81], [6.75, 2.38, 5.82], [5.39, 4.7, 5.81], [6.74, 7.03, 5.82], [10.79, 0.05, 5.81], [9.44, 2.38, 5.82], [8.08, 4.71, 5.8], [0.03, 6.31, 7.94], [4.1, -0.7, 8.0], [2.75, 1.58, 8.01], [2.73, 6.27, 7.97], [6.8, -0.72, 7.98], [5.42, 1.61, 8.01], [4.08, 3.89, 8.0], [5.4, 6.23, 8.02], [9.46, -0.73, 8.02], [8.09, 1.62, 8.01], [6.73, 3.94, 8.01], [8.09, 6.28, 7.99], [12.14, -0.71, 8.02], [10.76, 1.61, 8.02], [9.38, 3.96, 8.0], [0.19, 7.74, 10.16], [4.16, 0.78, 10.28], [2.68, 3.06, 10.36], [3.96, 5.39, 10.24], [2.79, 7.7, 10.22], [6.83, 0.81, 10.27], [5.4, 3.14, 10.32], [6.75, 5.53, 10.28], [5.44, 7.8, 10.3], [9.44, 0.75, 10.31], [8.06, 3.23, 10.28], [-1.23, 5.55, 10.16], [-2.58, 7.87, 10.27], [1.34, 0.83, 10.3], [-0.12, 3.1, 10.35], [1.36, 4.02, 8.24]], "top_of_the_easiest_route_A": [[9.93, 3.37, 18.46], [12.0, 1.18, 18.49], [2.04, 4.05, 18.47], [14.06, -0.97, 18.46], [4.16, 1.89, 18.52], [4.92, 4.77, 18.52], [-0.01, 6.21, 18.44], [6.21, -0.24, 18.47], [7.03, 2.67, 18.52], [7.85, 5.52, 18.47], [8.24, -2.38, 18.46], [9.1, 0.5, 18.49], [11.13, -1.67, 18.49], [8.7, 2.19, 19.66], [10.74, 0.0, 19.64], [11.54, 2.84, 19.67], [12.8, -2.11, 19.67], [2.91, 0.68, 19.66], [3.64, 3.53, 19.66], [9.51, 5.06, 19.66], [4.99, -1.45, 19.66], [5.87, 1.4, 19.66], [6.59, 4.39, 19.66], [1.61, 5.72, 19.66], [7.88, -0.72, 19.67], [4.5, 6.45, 19.66], [-0.01, 6.21, 21.76], [3.95, -0.75, 21.79], [2.63, 1.65, 21.8], [1.39, 3.95, 21.79], [2.73, 6.26, 21.79], [6.63, -0.76, 21.79], [5.28, 1.58, 21.92], [4.09, 3.95, 21.92], [5.47, 6.21, 21.8], [9.43, -0.79, 21.76], [8.0, 1.46, 21.8], [6.73, 3.8, 21.92], [8.09, 6.13, 21.79], [12.08, -0.73, 21.76], [10.71, 1.54, 21.76], [9.42, 3.81, 21.79], [7.44, 7.11, 12.37], [9.56, 4.93, 12.4], [4.92, -1.45, 12.4], [0.92, 2.87, 12.37], [1.76, 5.77, 12.46], [7.86, -0.67, 12.4], [2.88, 0.7, 12.34], [3.76, 3.62, 12.39], [4.59, 6.47, 12.38], [10.77, 0.0, 12.41], [5.78, 1.48, 12.35], [6.64, 4.27, 12.42], [8.71, 2.12, 12.41], [-1.65, 6.65, 13.55], [0.47, 4.54, 13.57], [1.24, 7.43, 13.56], [2.52, 2.38, 13.6], [3.34, 5.27, 13.62], [9.51, -1.18, 13.57], [4.55, 0.24, 13.5], [5.37, 3.12, 13.6], [6.2, 5.96, 13.6], [12.4, -0.5, 13.56], [7.43, 0.99, 13.58], [8.29, 3.81, 13.59], [10.38, 1.69, 13.56], [7.87, 5.49, 14.77], [9.95, 3.34, 14.78], [0.01, 6.21, 14.77], [12.0, 1.19, 14.78], [2.09, 4.05, 14.79], [2.9, 6.95, 14.79], [3.3, -0.96, 14.76], [4.14, 1.9, 14.77], [4.96, 4.78, 14.79], [11.16, -1.68, 14.78], [6.2, -0.22, 14.76], [7.04, 2.64, 14.79], [9.1, 0.5, 14.79], [9.52, 5.01, 16.02], [11.59, 2.86, 16.02], [1.66, 5.73, 16.02], [2.9, 0.71, 16.02], [3.73, 3.58, 16.05], [4.54, 6.45, 16.04], [4.96, -1.43, 16.01], [5.79, 1.44, 16.04], [6.62, 4.3, 16.05], [12.81, -2.15, 16.02], [7.85, -0.7, 16.02], [8.69, 2.16, 16.03], [10.75, 0.01, 16.02], [8.27, 3.84, 17.29], [10.34, 1.68, 17.27], [0.42, 4.54, 17.28], [12.4, -0.49, 17.26], [2.48, 2.37, 17.28], [3.3, 5.25, 17.29], [9.09, 6.68, 17.27], [4.55, 0.23, 17.28], [5.37, 3.1, 17.31], [6.18, 5.98, 17.28], [6.61, -1.9, 17.27], [7.45, 0.97, 17.28], [9.5, -1.18, 17.27], [-4.06, 8.57, 1.42], [-0.06, 1.55, 1.42], [-1.42, 3.88, 1.44], [-2.71, 6.25, 1.44], [-1.35, 8.58, 1.44], [2.64, 1.56, 1.4], [1.28, 3.86, 1.45], [-0.02, 6.21, 1.48], [1.36, 8.52, 1.44], [5.37, 1.56, 1.41], [3.99, 3.86, 1.4], [2.68, 6.18, 1.44], [4.02, 8.52, 1.42], [8.04, 1.54, 1.41], [6.68, 3.9, 1.4], [5.36, 6.22, 1.41], [-2.73, 7.78, 3.62], [1.29, 0.78, 3.58], [-0.06, 3.11, 3.63], [-1.4, 5.45, 3.61], [-0.03, 7.77, 3.63], [3.99, 0.8, 3.61], [2.64, 3.11, 3.61], [1.31, 5.42, 3.63], [2.66, 7.75, 3.62], [6.68, 0.78, 3.61], [5.33, 3.11, 3.61], [4.01, 5.43, 3.59], [5.34, 7.76, 3.62], [9.36, 0.78, 3.62], [8.0, 3.11, 3.62], [6.68, 5.44, 3.61], [-1.4, 7.0, 5.78], [2.63, 0.0, 5.78], [1.28, 2.33, 5.81], [-0.04, 4.65, 5.82], [1.3, 6.97, 5.81], [5.33, 0.02, 5.81], [3.97, 2.32, 5.81], [2.64, 4.64, 5.82], [3.98, 6.98, 5.81], [8.02, 0.01, 5.81], [6.66, 2.34, 5.82], [5.32, 4.66, 5.79], [6.65, 7.0, 5.8], [10.69, 0.01, 5.8], [9.35, 2.35, 5.82], [8.01, 4.68, 5.79], [-0.08, 6.23, 7.95], [4.0, -0.77, 7.97], [2.63, 1.49, 7.95], [2.62, 6.18, 7.99], [6.68, -0.76, 7.97], [5.29, 1.55, 8.07], [4.03, 3.83, 8.0], [5.29, 6.19, 8.01], [9.34, -0.8, 8.02], [7.98, 1.58, 8.01], [6.67, 3.92, 7.99], [7.97, 6.25, 7.96], [12.03, -0.76, 8.01], [10.62, 1.55, 8.0], [9.3, 3.92, 7.99], [1.09, 5.44, 10.3], [-0.03, 7.83, 10.12], [3.24, 2.15, 10.45], [3.8, 5.28, 10.3], [2.63, 7.66, 10.27], [6.67, 0.77, 10.26], [5.46, 3.23, 10.26], [6.62, 5.57, 10.27], [5.3, 7.79, 10.3], [9.26, 0.76, 10.33], [7.97, 3.21, 10.3], [-1.48, 5.61, 10.16], [-2.68, 8.08, 10.29], [1.09, 0.82, 10.22], [-0.25, 3.11, 10.33], [1.36, 3.8, 8.23]]}, "notes_on_the_results": {"doubts": ["For Zr in place of Rh, with one Rh vacancy, at the interface: the host can rebuild around it into a structure that is 0.49 eV lower in r²SCAN, at the relaxations' settings. That was set aside, so its forms here are only metastable, and a route through rebuilt ones might have a lower top."]}, "run_times": ["search for forms and paths on the learned potential PET-MAD, 20 runs (107 to 187 atoms): 2 to 4,064 s each on 8 vCPUs (AMD EPYC, Intel Xeon).", "search for forms and paths on the learned potential PET-MAD, 2 runs (186 to 188 atoms): 5,323 to 9,008 s each on 16 vCPUs (AMD EPYC, Intel Xeon).", "force constants on the learned potential PET-MAD, from which DFT's optimiser starts, 19 runs (186 to 187 atoms): 82 to 378 s each on 8 vCPUs (AMD EPYC, Intel Xeon).", "r²SCAN relaxations of forms, paths and saddles in the DFT code, 24 runs (186 to 187 atoms): 14 to 141 s each on one H100.", "r²SCAN single point, with a search for lower electronic states, in the DFT code, 19 runs (107 to 187 atoms): 36 to 101 s each on one H100.", "r²SCAN single point, with a search for lower electronic states, in the DFT code (187 atoms): 3,415 s on 16 vCPUs (Intel Xeon Platinum 8488C).", "PBEsol stresses of the perfect crystal, for its lattice, in the DFT code (1 atoms): 6 s on 16 vCPUs (AMD EPYC).", "PBEsol single point, with a search for lower electronic states, in the DFT code, 10 runs (107 to 187 atoms): 23 to 52 s each on one H100.", "RPBE stresses of the perfect crystal, for its lattice, in the DFT code (1 atoms): 5 s on 16 vCPUs (AMD EPYC).", "RPBE single point, with a search for lower electronic states, in the DFT code, 11 runs (107 to 187 atoms): 24 to 75 s each on one H100.", "r²SCAN single point, with a search for lower electronic states, in the DFT code (187 atoms): 116 s on one H200.", "PBEsol single point, with a search for lower electronic states, in the DFT code, 2 runs (108 to 187 atoms): 21 to 75 s each on one H200.", "r²SCAN relaxations of forms, paths and saddles in the DFT code, 7 runs (107 to 108 atoms): 103 to 684 s each on 8 vCPUs (AMD EPYC 9755).", "RPBE single point, with a search for lower electronic states, in the DFT code (108 atoms): 22 s on one H200."]}